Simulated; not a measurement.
{"subject": "a clean grain boundary", "material": "TiC (rock salt)", "boundary": "Σ3 (11-1)/(-1-15)[1-10] asymmetric tilt boundary", "method": "Plane-wave PAW DFT in our DFT code, at 0 K, without vibrations or spin–orbit coupling. The cell is a periodic bicrystal of 70 atoms, with two equivalent boundaries about 15 Å apart. r²SCAN relaxed its atoms (to 0.01 eV/Å, from a shaken start in place of the program's test for saddles) and its third vector, with the other two held at r²SCAN's bulk lattice. The boundary's energy is the bicrystal's excess over the perfect crystal, on the same k-points in the plane. The work of separation is the energy to part one boundary into two faces in 2 times its repeat, so it has no plastic work and no larger reconstruction. The faces are as the cut leaves them, and may keep part of the boundary. They may also be rough, or rebuild within that repeat as they relax. r²SCAN relaxed the faces on a coarser mesh, and their energy is on one as fine as the bicrystal's. Wherever its k-points in the plane aren't the bicrystal's, the work counts from a further single point of the bicrystal on them. The values in PBEsol and RPBE are single points on r²SCAN's structures, scaled evenly to each method's own bulk volume. The bicrystal's mesh has 138 k-points, a Gaussian smearing of 0.15 eV is extrapolated to none, and the smooth cutoff's middle is 450 eV in r²SCAN, 450 eV in PBEsol and 450 eV in RPBE. The search for lower electronic states was on for these energies.", "search": "Potentials only proposed the structures. 1,488 trials, many with annealing, varied the grains' slide and the boundary's number of atoms, in repeats of up to 2 coincidence cells, at the crystal's own composition. Most ran on the learned potential NEP89, and the learned potential PET-MAD ranked the best. The first two searches, which were independent, ended on the same energy. r²SCAN relaxed 4 candidates, and this is the lowest that ended soundly, or the simplest within 0.003 J/m² plus 0.7% of it. The cut is the weaker in r²SCAN of the two weakest that the potential found in 537 trials, in the boundary's own repeat and a larger one. It tried flat and wavy cuts, and others from annealing which side each atom goes to, on a fitted count of broken bonds.", "lab_check": "Our energies of conducting compounds' boundaries have no lab check, as we found no usable measurement.", "our_tests": "These are of samples from all our crystals. Of 62 boundaries searched again, about three times as long and from other seeds, 4 fell by 3 to 5% in energy and no other by over 1%. In 30, grains 1.7 times as thick changed the energy by 1.3% on average (at most 6.5%), and the excess volume by 0.03 Å (10% of its mean). Relaxing 13 again, with no symmetry and the program's own tolerances and test for saddles, left 12 within 0.5%, while one grain of the other transformed. On six, VASP's r²SCAN was within 3% of our DFT code's in the work of separation, and in the energy within 4%, or 0.003 J/m² for a twin of 0.02.", "doubts": ["Its work of separation is an upper bound, as a larger repeat or a further search may find a weaker cut."], "geometry": {"disorientation_deg": 60, "lower_grain's_directions": {"x": "[1-10]", "y": "[-1-1-2]"}, "r²SCAN_lattice_constants_A": [4.328, 4.328, 4.328], "in_series": ["the misorientation of the (111) twin, on other planes through [1-10], at 70.5° (the plane's inclination to (111))"]}, "boundary_energy_J_m2": {"r²SCAN": 2.398, "PBEsol": 2.214, "RPBE": 1.99}, "work_of_separation_J_m2": {"r²SCAN": 3.86, "PBEsol": 4.28, "RPBE": 3.15}, "agreement": "The methods agree on the sign of the boundary's energy, and span 17% of r²SCAN's value. The methods agree on the sign of the work of separation, and span 29% of r²SCAN's value.", "r²SCAN_plain_faces": {"about": "r²SCAN relaxed the perfect crystal's slab, 14 Å thick or more and in its smallest repeat, at the flat cut on this plane that the potential found weakest. Where the grains' planes differ, it's the mean of their two slabs. They weren't rebuilt, and here lie well above the faces that the boundary's own cut leaves. The work to those faces is the work of that cleaving less the boundary's energy.", "work_of_cleaving_the_perfect_crystal_J_m2": 8.96, "work_of_separation_to_those_faces_J_m2": 6.57}, "r²SCAN_form": {"about": "A bond joins unlike atoms within 2.7 Å, so any between like atoms go uncounted. An atom is disturbed if its nearest shells, of twelve or more atoms, lie, as a root mean square, over a tenth of the shortest bond from their places in either grain. A hole's radius is the distance from its middle to the nearest nucleus. Counts are for one boundary.", "excess_volume_A3_per_A2": 0.23, "repeat_in_coincidence_cells": 1, "repeat's_area_A2": 24.3, "the_boundary's_plane_is": "no mirror or glide plane", "disturbed_atoms_per_nm2": 65.8, "net_bonds_missing_per_nm2": 12.3, "bonds_cut_in_separation_per_nm2": 30.8, "shortest_distances_A": {"bicrystal": {"C–C": 1.41, "C–Ti": 2.0, "Ti–Ti": 2.8}, "bulk": {"C–C": 3.06, "C–Ti": 2.16, "Ti–Ti": 3.06}}, "roomiest_hole's_radius_A": {"bicrystal": 1.97, "bulk": 1.87}}, "r²SCAN_sites": {"about": "The 12 most disturbed of the boundary's unlike sites, and then the bulk's.", "columns": ["element", "height_over_the_boundary_A", "in_each_repeat", "bonds", "shortest_bond_A", "mean_bond_A", "voronoi_volume_A3"], "rows": [["C", 0.49, 1, 5, 2.26, 2.33, 10.4], ["C", -0.2, 1, 6, 2.16, 2.41, 10.3], ["C", -0.81, 1, 5, 2.02, 2.07, 7.9], ["Ti", 0.35, 1, 6, 2.0, 2.1, 10.2], ["C", 0.32, 1, 5, 2.17, 2.23, 9.8], ["Ti", 0.85, 1, 5, 2.12, 2.2, 12.3], ["Ti", -1.82, 1, 5, 2.07, 2.2, 13.0], ["Ti", 1.78, 1, 7, 2.09, 2.3, 11.4], ["Ti", -2.02, 1, 5, 2.08, 2.1, 10.9], ["C", 2.25, 1, 6, 2.0, 2.13, 9.6], ["C", -3.07, 1, 6, 2.08, 2.15, 9.9], ["Ti", -1.89, 1, 6, 2.05, 2.23, 10.8], ["Ti", "bulk", null, 6, 2.16, 2.16, 10.1], ["C", "bulk", null, 6, 2.16, 2.16, 10.1]]}, "r²SCAN_other_forms": [{"repeat_in_coincidence_cells": 1, "boundary_energy_J_m2": 2.452, "excess_volume_A3_per_A2": 0.24}, {"repeat_in_coincidence_cells": 1, "boundary_energy_J_m2": 2.481, "excess_volume_A3_per_A2": 0.42}], "r²SCAN_structure": {"about": "The relaxed bicrystal, in Cartesian Å. One boundary lies at z = 14.80, and the other at about 1.", "cell": [[3.06, 0.0, 0.0], [1.53, 7.95, 0.0], [0.0, 3.549, 29.605]], "atoms": ["Ti 3.06 7.32 0.32", "C 1.53 5.69 0.67", "Ti 1.53 2.38 0.82", "C 3.06 0.81 0.85", "C 1.53 4.46 1.37", "C 3.06 1.75 1.98", "Ti 1.53 6.16 2.99", "Ti 3.06 3.49 3.06", "Ti 1.53 0.88 3.19", "C 3.06 5.32 4.12", "C 1.53 7.90 4.24", "C 1.53 2.66 4.26", "Ti 1.53 4.41 5.51", "Ti 3.06 7.05 5.51", "Ti 3.06 1.77 5.57", "C 1.53 6.17 6.72", "C 3.06 3.54 6.73", "C 1.53 0.88 6.75", "Ti 3.06 5.30 7.97", "Ti 1.53 7.95 7.99", "Ti 1.53 2.65 8.00", "C 3.06 7.07 9.23", "C 1.53 4.41 9.25", "C 3.06 1.78 9.25", "Ti 1.53 6.18 10.40", "Ti 3.06 8.85 10.46", "Ti 3.06 3.54 10.46", "C 3.06 5.29 11.71", "C 1.53 8.00 11.73", "C 1.53 2.63 11.86", "Ti 3.06 7.07 12.79", "Ti 1.53 4.46 12.91", "Ti 3.06 1.79 12.98", "C 1.53 6.20 13.99", "C 3.06 3.49 14.61", "C 1.53 7.14 15.12", "Ti 3.06 5.57 15.15", "C 3.06 2.26 15.30", "Ti 3.06 8.58 15.65", "Ti 1.53 3.56 16.58", "C 3.06 4.96 17.06", "Ti 1.53 6.51 17.45", "C 3.06 8.01 17.69", "Ti 1.53 9.41 18.31", "C 1.53 2.93 18.57", "Ti 3.06 4.42 19.07", "C 1.53 5.91 19.46", "Ti 3.06 7.35 19.92", "C 1.53 8.85 20.27", "Ti 3.06 10.32 20.73", "C 3.06 3.83 21.13", "Ti 1.53 5.30 21.55", "C 3.06 6.78 21.95", "Ti 1.53 8.25 22.38", "C 3.06 9.72 22.79", "Ti 3.06 3.25 23.20", "C 1.53 4.71 23.63", "Ti 3.06 6.20 24.03", "C 1.53 7.67 24.44", "Ti 3.06 9.13 24.84", "C 1.53 10.60 25.31", "Ti 1.53 4.15 25.66", "C 3.06 5.59 26.12", "Ti 1.53 7.08 26.50", "C 3.06 8.57 27.00", "Ti 1.53 10.04 27.27", "C 1.53 3.49 27.88", "Ti 3.06 4.99 28.12", "C 1.53 6.54 28.52", "Ti 3.06 7.94 29.00"]}, "notes_on_the_results": {"doubts": ["In r²SCAN the cleaved cell is spin-polarised."]}, "run_times": ["search for the boundary's low forms, on the learned potential NEP89 (in LAMMPS) and the learned potential PET-MAD, 2 runs: 761 to 790 s each on 16 vCPUs (AMD EPYC, Intel Xeon).", "r²SCAN relaxation of the bulk, in our DFT code (2 atoms): 14 s on 16 vCPUs (AMD EPYC).", "r²SCAN relaxation of one form of the boundary, with single points of it and of the perfect crystal, in our DFT code, 3 runs (70 to 74 atoms): 346 to 446 s each on 16 vCPUs (AMD EPYC 9755, Intel Xeon 6975P-C).", "r²SCAN relaxation of one form of the boundary, with single points of it and of the perfect crystal, in our DFT code (140 atoms): 564 s on 32 vCPUs (AMD EPYC 9755).", "r²SCAN single points of the bicrystal and the perfect crystal, in our DFT code (70 atoms): 2,319 s on 16 vCPUs (Intel Xeon).", "search for the weakest cut, on the learned potential PET-MAD, 2 runs (70 to 140 atoms): 84 to 85 s each on 16 vCPUs (AMD EPYC, Intel Xeon).", "r²SCAN relaxation and single point of the cleaved cell, in our DFT code, 2 runs (70 atoms): 3,302 to 6,031 s each on 16 vCPUs (Intel Xeon).", "search for the weakest cut, by annealing on broken bonds and then on the learned potential PET-MAD, 2 runs (70 to 140 atoms): 154 to 305 s each on 16 vCPUs (AMD EPYC).", "r²SCAN relaxation and single point of the cleaved cell, in our DFT code, 3 runs (34 to 140 atoms): 65 to 138 s each on one H100.", "r²SCAN single point of the bicrystal, on the k-points of its wider cleaved cell, in our DFT code (70 atoms): 31 s on one H100.", "PBEsol relaxation of the bulk, in our DFT code (2 atoms): 14 s on 16 vCPUs (AMD EPYC).", "PBEsol single points of the bicrystal and the perfect crystal, in our DFT code (70 atoms): 45 s on one H100.", "PBEsol single point of the cleaved cell, in our DFT code (140 atoms): 35 s on one H100.", "PBEsol single point of the bicrystal, on the k-points of its wider cleaved cell, in our DFT code (70 atoms): 33 s on one H100.", "RPBE relaxation of the bulk, in our DFT code (2 atoms): 12 s on 16 vCPUs (AMD EPYC).", "RPBE single points of the bicrystal and the perfect crystal, in our DFT code (70 atoms): 43 s on one H100.", "RPBE single point of the cleaved cell, in our DFT code (140 atoms): 36 s on one H100.", "RPBE single point of the bicrystal, on the k-points of its wider cleaved cell, in our DFT code (70 atoms): 24 s on one H100.", "r²SCAN single points of the bicrystal and the perfect crystal, in our DFT code, 2 runs (74 atoms): 66 to 88 s each on one H100.", "search for the perfect crystal's weakest flat cut, on the learned potential PET-MAD (12 atoms): 25 s on 8 vCPUs (AMD EPYC).", "r²SCAN relaxation and single point of the cleaved cell, in our DFT code (12 atoms): 702 s on 8 vCPUs (Intel Xeon)."]}